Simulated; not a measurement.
{"reaction": "TaHCp2 + Cl2 → TaHCp2Cl2", "what": "Oxidative addition in the gas: the metal inserts into the Cl–Cl bond of Cl2.", "abbreviations": {"Cp": "cyclopentadienyl, C5H5"}, "about": "One reaction of two uncharged molecules in the gas. The first is a precursor for atomic layer or chemical vapour deposition, a fragment of one or the product of its earlier exchanges, and the other a co-reactant, etchant, by-product or radical that it may meet. Such reactions run where doses overlap, and are only analogues of those on a surface. The reaction was listed by rule, so the same pair may react faster in another way, and its molecules may never have been made. Each is taken as a monomer, though some, such as BH3 and many of Al's, dimerise. Formulas show which atoms are joined, and no multiple bonds.", "method": {"program": "PySCF 2.15.1, in Gaussian basis sets with density fitting. Elements beyond Kr have scalar-relativistic core potentials, and lighter ones no relativity.", "search": "The learned potential OrbMol-v2 searched each molecule's shapes, conformers and spins. It sought the path from random guesses with the bonds half made, and by drawing the free molecules together, and followed each saddle down on both sides. Isomers of one complex are taken to interconvert freely.", "structures": "The lowest few forms of each molecule and the lowest path's saddles were relaxed in ωB97X-D3(BJ), in def2-TZVP with def2-SVP on C and H. So were that path's intermediates, and the reactants' complex and the deepest one where the potential binds them by over 34 kJ/mol, in one whole spin. That functional also gave the harmonic vibrations (by finite differences), the dipoles, the Mayer bond orders and the Hirshfeld charges, whose free atoms are spherical, spin-restricted Hartree–Fock ones.", "energies": "Single points on those structures in def2-TZVPD, with no counterpoise correction. ωB97M-V is the main method, and each molecule has the spin that is lowest in it. Open shells are unrestricted, and so is a singlet saddle, pair's complex or molecule with a partly filled d shell, where ωB97X-D3(BJ) finds that lower. Those states were tested for stability only in that functional, from which the others start. The d⁰ molecules of Cr, Ru and Os were tested too, unless a doubt says otherwise, but are taken as open shells only where all four functionals prefer that by 8 kJ/mol or more, since exact exchange favours it. Other singlet molecules are restricted and untested. r²SCAN has no exact exchange, and usually puts barriers too low. Spin–orbit coupling is left out, but for the levels of free O, OH and halogen atoms, which are from separate first-order PBE0 runs in our DFT code.", "thermal_terms": "Ideal gases at 1 bar, of rigid rotors with unscaled harmonic vibrations, each in one conformer. The entropy of modes under about 100 cm⁻¹ is damped by Grimme's formula. All the methods share these terms.", "rates": "Transition-state theory from the free reactants over each saddle, with Eckart's tunnelling. That is in series with their meeting, as hard spheres 5 Å across, and with the products' parting, by detailed balance with such a meeting (or for a single product, with its falling apart at kT/h). They're forward rates, in the limit of high pressure, with any complex in a steady state. An error of 10 kJ/mol changes one eightfold at 300 °C. The shared entropies' error can be tenfold too, and isn't in the spread."}, "known_errors": ["Against measurements on small molecules, ωB97M-V missed three of our five marks. Its reaction enthalpies are off by 7 kJ/mol on average (8%) in 27 cases with no transition metal, which passed, and by 20 (24%) in 14 with one, which missed. Its 16 rates of abstraction are off threefold on average, which passed. Its 12 other rates are off twentyfold, and their changes between like cases by 106%, which missed. The worst are its only two of transition metals: Ti(NMe2)4 with NH3 is ten million times too slow, for no known reason, and Fe(CO)4 with H2, which changes spin, 20,000 times too fast. Its 20 activation energies are off by 7 kJ/mol (42%), which missed. In that order CCSD(T), which lacks that Ti case, is off by 6%, 16%, elevenfold, eightfold and 21%. Four more cases have no calculated rate. Nearly all the rates are of silanes and germanes, and none is of Mo, W, Ru, Rh or Ir, nor of an exchange between centres, a silylation, an addition to an oxo or a transfer of O.", "In 47 random cases with a rate, most of them small, a separate search from other random starts gave one over ten times higher in 1 (2%), by 300,000 times, and over ten times lower in 2.", "DFT refines only the potential's lowest saddle for a stage, unless that fails. "], "molecules": {"TaHCp2": {"spin": "triplet", "other_spins_over_it_kJ_mol": {"singlet, as one determinant that mixes spins (⟨S²⟩ is 1.00 in ωB97M-V), so the pure spin's gap can be twice this": {"ωB97M-V": 24.5, "PW6B95-D3(BJ)": 23.0, "PBE0-D3(BJ)": 22.8, "r²SCAN-D4": 19.1}}, "charges_e": ["Ta +0.24"], "dipole_D": 1.9, "symmetry_number": 2}, "Cl2": {"spin": "singlet", "reacting_bonds": ["Cl–Cl 1.98 Å, order 1.10"], "charges_e": ["Cl -0.00"], "dipole_D": 0.0, "symmetry_number": 2}, "TaHCp2Cl2": {"search": "This form is from a further search, which made its ligands change places. It's 38 kJ/mol under the first search's in ωB97M-V, from which the path was sought.", "spin": "singlet", "reacting_bonds": ["Ta–Cl 2.46 Å, order 0.95", "Ta–Cl 2.49 Å, order 0.87"], "charges_e": ["Ta +0.43"], "dipole_D": 7.35, "symmetry_number": 1}}, "the_parted_bond_in_the_product": "Cl–Cl 3.09 Å, order 0.00", "reaction_enthalpy_at_298_K_kJ_mol": {"ωB97M-V": -449.0, "PW6B95-D3(BJ)": -462.0, "PBE0-D3(BJ)": -447.9, "r²SCAN-D4": -456.7, "range": "14.1 kJ/mol, 3% of their mean size", "signs": "agree"}, "of_which_zero_point_kJ_mol": 16.4, "reaction_entropy_at_298_K_J_mol_K": -164.0, "ωB97M-V_reaction_free_energy_at_1_bar_kJ_mol": {"100 °C": -387.7, "200 °C": -371.1, "300 °C": -354.5, "400 °C": -338.0}, "paths": [{"whole_spin": "singlet", "tries": 280, "path": "The lowest that one search found. A lower one may exist.", "another_search": "Those tries were in two searches, of which the other gave a path that DFT didn't confirm whole.", "stages": [{"no_saddle_in_DFT": "On the potential the free reactants can fall together into the product with no barrier. ωB97X-D3(BJ) single points at 16 places on that approach, from +30 to -495 kJ/mol over those molecules in their lowest spins, rise by 10 kJ/mol, so there may be a barrier of up to about that, but a search from their top found no saddle of this reaction."}]}, {"whole_spin": "triplet", "tries": 312, "path": "None was found, which doesn't show that the reaction is slow.", "lowest_complexes_found": [{"what": "the reactants' complex", "enthalpy_over_the_free_reactants_at_298_K_kJ_mol": {"ωB97M-V": -9.6, "PW6B95-D3(BJ)": -11.1, "PBE0-D3(BJ)": -8.8, "r²SCAN-D4": -8.0, "range": "3.1 kJ/mol, 33% of their mean size", "signs": "agree"}, "entropy_at_298_K_J_mol_K": -124.8, "parting": ["Cl–Cl 1.98 Å, order 1.10"], "forming": ["Ta–Cl 4.13 Å, order 0.00", "Ta–Cl 4.19 Å, order 0.00"], "charge_on_the_first_reactants_atoms_e": -0.07, "spin_on_them": 1.98}]}], "rates": {"whole_spin": "singlet", "no_saddle": "The methods enter only by the reaction's free energy, so their agreement says nothing of the rate's error.", "°C": [100, 200, 300, 400], "log10_rate_constant_cm3_per_molecule_and_s": {"hard spheres": [-9.5, -9.5, -9.4, -9.4]}, "ωB97M-V_log10_chance_per_collision": [0.0, 0.0, 0.0, 0.0], "ωB97M-V_limited_at_300_°C_by": "the reactants' meeting, so this is only a ceiling, and the need to line up can make the real rate far lower"}, "doubts": ["A single product has to lose its energy in collisions, so at a reactor's low pressure the rate can be far lower, or the product may fall apart in another way.", "An open 5d shell has strong spin–orbit coupling, which is left out, and can move these energies by tens of kJ/mol.", "Some of these results are doubtful; see the notes after them."], "notes_on_the_results": {"doubts": ["A stage of the singlet path has no saddle in DFT, and its rate takes that stage to be no bottleneck.", "The rate is the singlet path's, which the reactants in their lowest spins can reach only by a change of spin. That crossing wasn't calculated, and can make it far slower."]}, "run_times": ["search over shapes, conformers and spins, with the learned potential OrbMol-v2, 3 runs (2 to 24 atoms): 12 to 265 s each on 4 vCPUs (AMD EPYC, Intel Xeon).", "ωB97X-D3(BJ) relaxations and vibrations, and single points in four functionals, in PySCF (22 atoms): 4,456 s on 8 vCPUs (AMD EPYC).", "ωB97X-D3(BJ) relaxations and vibrations, and single points in four functionals, in PySCF (2 atoms): 15 s on 4 vCPUs (Intel Xeon).", "ωB97X-D3(BJ) relaxations and vibrations, and single points in four functionals, in PySCF, 3 runs (24 atoms): 3,418 to 5,004 s each on 16 vCPUs (AMD EPYC, Intel Xeon).", "search for a reaction's path, with the learned potential OrbMol-v2, 4 runs (24 atoms): 697 to 2,372 s each on 16 vCPUs (AMD EPYC, Intel Xeon).", "ωB97X-D3(BJ) saddle search and vibrations, and single points in four functionals, in PySCF (24 atoms): 21,242 s on 16 vCPUs (Intel Xeon).", "ωB97X-D3(BJ) single points along a path, and a saddle search from its top, in PySCF (24 atoms): 10,397 s on 16 vCPUs (AMD EPYC).", "ωB97X-D3(BJ) relaxation of a complex, its vibrations, and single points in four functionals, in PySCF (24 atoms): 8,338 s on 16 vCPUs (AMD EPYC).", "search for forms with the ligands in other places, with the learned potential OrbMol-v2 (24 atoms): 80 s on 4 vCPUs (AMD EPYC)."]}